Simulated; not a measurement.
{"reaction": "TiCpCl3 + HCOOH → Ti(HCOO)CpCl2 + HCl", "what": "Protolysis in the gas: the HCOO of HCOOH takes the place of Cl on Ti, and that leaves with its H.", "abbreviations": {"Cp": "cyclopentadienyl, C5H5", "HCOO": "formate"}, "about": "One reaction of two uncharged molecules in the gas. The first is a precursor for atomic layer or chemical vapour deposition, a fragment of one or the product of its earlier exchanges, and the other a co-reactant, etchant, by-product or radical that it may meet. Such reactions run where doses overlap, and are only analogues of those on a surface. The reaction was listed by rule, so the same pair may react faster in another way, and its molecules may never have been made. Each is taken as a monomer, though some, such as BH3 and many of Al's, dimerise. Formulas show which atoms are joined, and no multiple bonds.", "method": {"program": "PySCF 2.15.1, in Gaussian basis sets with density fitting. Elements beyond Kr have scalar-relativistic core potentials, and lighter ones no relativity.", "search": "The learned potential OrbMol-v2 searched each molecule's shapes, conformers and spins. It sought the path from random guesses with the bonds half made, and by drawing the free molecules together, and followed each saddle down on both sides. Isomers of one complex are taken to interconvert freely.", "structures": "The lowest few forms of each molecule and the lowest path's saddles were relaxed in ωB97X-D3(BJ), in def2-TZVP with def2-SVP on C and H. So were that path's intermediates, and the reactants' complex and the deepest one where the potential binds them by over 34 kJ/mol, in one whole spin. That functional also gave the harmonic vibrations (by finite differences), the dipoles, the Mayer bond orders and the Hirshfeld charges, whose free atoms are spherical, spin-restricted Hartree–Fock ones.", "energies": "Single points on those structures in def2-TZVPD, with no counterpoise correction. ωB97M-V is the main method, and each molecule has the spin that is lowest in it. Open shells are unrestricted, and so is a singlet saddle, pair's complex or molecule with a partly filled d shell, where ωB97X-D3(BJ) finds that lower. Those states were tested for stability only in that functional, from which the others start. The d⁰ molecules of Cr, Ru and Os were tested too, unless a doubt says otherwise, but are taken as open shells only where all four functionals prefer that by 8 kJ/mol or more, since exact exchange favours it. Other singlet molecules are restricted and untested. r²SCAN has no exact exchange, and usually puts barriers too low. Spin–orbit coupling is left out, but for the levels of free O, OH and halogen atoms, which are from separate first-order PBE0 runs in our DFT code.", "CCSD(T)": "On restricted Hartree–Fock orbitals with a frozen core, in def2-TZVPP, plus MP2's change on going to def2-QZVPP. It isn't extrapolated to a complete basis. Transition metals' outer s and p shells, and the d shells of Ga to Br and In to I, are correlated in these valence bases with no counterpoise correction, which overbinds their saddles and complexes (by up to 26 kJ/mol, or 39%, in a few tests in MP2).", "thermal_terms": "Ideal gases at 1 bar, of rigid rotors with unscaled harmonic vibrations, each in one conformer. The entropy of modes under about 100 cm⁻¹ is damped by Grimme's formula. All the methods share these terms.", "rates": "Transition-state theory from the free reactants over each saddle, with Eckart's tunnelling. That is in series with their meeting, as hard spheres 5 Å across, and with the products' parting, by detailed balance with such a meeting (or for a single product, with its falling apart at kT/h). They're forward rates, in the limit of high pressure, with any complex in a steady state. An error of 10 kJ/mol changes one eightfold at 300 °C. The shared entropies' error can be tenfold too, and isn't in the spread."}, "known_errors": ["Against measurements on small molecules, ωB97M-V missed three of our five marks. Its reaction enthalpies are off by 7 kJ/mol on average (8%) in 27 cases with no transition metal, which passed, and by 20 (24%) in 14 with one, which missed. Its 16 rates of abstraction are off threefold on average, which passed. Its 12 other rates are off twentyfold, and their changes between like cases by 106%, which missed. The worst are its only two of transition metals: Ti(NMe2)4 with NH3 is ten million times too slow, for no known reason, and Fe(CO)4 with H2, which changes spin, 20,000 times too fast. Its 20 activation energies are off by 7 kJ/mol (42%), which missed. In that order CCSD(T), which lacks that Ti case, is off by 6%, 16%, elevenfold, eightfold and 21%. Four more cases have no calculated rate. Nearly all the rates are of silanes and germanes, and none is of Mo, W, Ru, Rh or Ir, nor of an exchange between centres, a silylation, an addition to an oxo or a transfer of O.", "In 47 random cases with a rate, most of them small, a separate search from other random starts gave one over ten times higher in 1 (2%), by 300,000 times, and over ten times lower in 2.", "DFT refines only the potential's lowest saddle for a stage, unless that fails. "], "molecules": {"TiCpCl3": {"spin": "singlet", "reacting_bonds": ["Ti–Cl 2.21 Å, order 1.14"], "dipole_D": 4.82, "symmetry_number": 1}, "HCOOH": {"spin": "singlet", "reacting_bonds": ["H–O 0.97 Å, order 0.95"], "dipole_D": 1.52, "symmetry_number": 1}, "Ti(HCOO)CpCl2": {"spin": "singlet", "reacting_bonds": ["Ti–O 1.83 Å, order 0.85; summed over that group's 2 donor atoms, 0.88"], "dipole_D": 2.76, "symmetry_number": 1}, "HCl": {"spin": "singlet", "reacting_bonds": ["H–Cl 1.28 Å, order 0.99"], "dipole_D": 1.26, "symmetry_number": 1}}, "reaction_enthalpy_at_298_K_kJ_mol": {"ωB97M-V": 16.5, "PW6B95-D3(BJ)": 20.1, "PBE0-D3(BJ)": 23.0, "r²SCAN-D4": 18.8, "CCSD(T)": 14.7, "range": "8.3 kJ/mol, 45% of their mean size", "signs": "agree"}, "of_which_zero_point_kJ_mol": -12.2, "reaction_entropy_at_298_K_J_mol_K": -33.2, "ωB97M-V_reaction_free_energy_at_1_bar_kJ_mol": {"100 °C": 29.3, "200 °C": 33.0, "300 °C": 36.5, "400 °C": 40.1}, "paths": [{"whole_spin": "singlet", "tries": 160, "path": "The lowest found. A lower one may exist.", "stages": [{"saddle_between": "the reactants' complex and the products' complex, by descents on the potential, whose saddle is like this one", "imaginary_mode_cm-1": "161i", "enthalpy_over_the_free_reactants_at_298_K_kJ_mol": {"ωB97M-V": 24.9, "PW6B95-D3(BJ)": 23.1, "PBE0-D3(BJ)": 22.1, "r²SCAN-D4": 15.1, "range": "9.8 kJ/mol, 46% of their mean size", "signs": "agree"}, "of_which_zero_point_kJ_mol": -6.7, "entropy_at_298_K_J_mol_K": -195.1, "parting": ["Ti–Cl 2.94 Å, order 0.33", "H–O 1.44 Å, order 0.23"], "forming": ["Ti–O 1.93 Å, order 0.62", "H–Cl 1.39 Å, order 0.74"], "charge_on_the_first_reactants_atoms_e": 0.06, "structure_Å": "Ti 0.00 0.00 0.00; C -1.44 -0.19 1.82; H -2.37 0.37 1.78; C -0.19 0.28 2.30; H 0.00 1.27 2.71; C 0.78 -0.73 2.08; H 1.84 -0.65 2.30; C 0.13 -1.82 1.45; H 0.62 -2.73 1.10; C -1.24 -1.49 1.29; H -1.99 -2.11 0.80; Cl -0.41 2.18 -0.16; Cl 2.20 0.25 -0.32; Cl -2.72 0.12 -1.12; O -0.05 -1.29 -1.43; C -0.68 -2.25 -2.02; H -0.04 -2.94 -2.59; O -1.90 -2.42 -2.00; H -2.49 -1.18 -1.55"}], "lowest_complexes_found": [{"what": "the reactants' complex", "enthalpy_over_the_free_reactants_at_298_K_kJ_mol": {"ωB97M-V": -30.4, "PW6B95-D3(BJ)": -29.7, "PBE0-D3(BJ)": -29.3, "r²SCAN-D4": -28.1, "range": "2.3 kJ/mol, 8% of their mean size", "signs": "agree"}, "entropy_at_298_K_J_mol_K": -162.5, "parting": ["Ti–Cl 2.24 Å, order 1.01", "H–O 0.98 Å, order 0.91"], "forming": ["Ti–O 3.84 Å, order 0.02", "H–Cl 2.33 Å, order 0.08"], "charge_on_the_first_reactants_atoms_e": 0.02}]}], "rates": {"°C": [100, 200, 300, 400], "log10_rate_constant_cm3_per_molecule_and_s": {"ωB97M-V": [-20.1, -19.2, -18.6, -18.2], "PW6B95-D3(BJ)": [-19.9, -19.0, -18.5, -18.0], "PBE0-D3(BJ)": [-19.7, -18.9, -18.4, -17.9], "r²SCAN-D4": [-18.8, -18.2, -17.7, -17.4], "range": [1.3, 1.0, 0.9, 0.8]}, "ωB97M-V_log10_chance_per_collision": [-10.7, -9.8, -9.3, -8.8], "ωB97M-V_limited_at_300_°C_by": "a saddle", "ωB97M-V_tunnelling_factor_at_the_highest_saddle": [1.0, 1.0, 1.0, 1.0]}, "run_times": ["search over shapes, conformers and spins, with the learned potential OrbMol-v2, 4 runs (2 to 17 atoms): 10 to 95 s each on 4 vCPUs (AMD EPYC).", "ωB97X-D3(BJ) relaxations and vibrations, and single points in four functionals, in PySCF, 2 runs (14 to 17 atoms): 940 to 2,396 s each on 8 vCPUs (AMD EPYC, Intel Xeon).", "ωB97X-D3(BJ) relaxations and vibrations, and single points in four functionals, in PySCF, 2 runs (2 to 5 atoms): 8 to 63 s each on 4 vCPUs (AMD EPYC).", "search for a reaction's path, with the learned potential OrbMol-v2, 2 runs (19 atoms): 510 to 740 s each on 16 vCPUs (AMD EPYC, Intel Xeon).", "ωB97X-D3(BJ) saddle search and vibrations, and single points in four functionals, in PySCF (19 atoms): 1,880 s on 16 vCPUs (AMD EPYC).", "ωB97X-D3(BJ) relaxation of a complex, its vibrations, and single points in four functionals, in PySCF (19 atoms): 2,253 s on 16 vCPUs (AMD EPYC).", "CCSD(T) in a triple-zeta basis, and MP2 in that and a quadruple-zeta one, in PySCF, 2 runs (14 to 17 atoms): 2,905 to 10,445 s each on 32 vCPUs (AMD EPYC).", "CCSD(T) in a triple-zeta basis, and MP2 in that and a quadruple-zeta one, in PySCF, 2 runs (2 to 5 atoms): 4 to 26 s each on 4 vCPUs (AMD EPYC)."]}